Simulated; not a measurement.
{"formula": "GaSbS3", "space_group": "Pnma", "property": "infrared spectrum", "method": {"name": "r²SCAN+rVV10, from the harmonic vibrations at Γ and the Born charges, with the response to a field in r²SCAN", "program": "dft", "known_error": "In our tests of r²SCAN on 200 measured infrared and Raman lines of 41 crystals, half of the frequencies were within 1.6% and nine in ten within 7%, soft ones worst, but no intensity was compared with a measurement."}, "notes": ["By symmetry, the optical modes are 10Ag + 5B1g + 10B2g + 5B3g, seen in Raman spectra alone; 9B1u + 4B2u + 9B3u, seen in infrared spectra alone; and 5Au, seen in neither.", "Only a few kinds of bond are examined in naming a mode's motion, so it may also stretch others.", "The lines are at their harmonic, transverse frequencies. Stability away from Γ wasn't calculated. Intensities are areas, averaged over directions and for a mole of the formula as it's written. A relative one has the largest as 100, and is null where symmetry forbids the line. Brackets give the direction of the field that is absorbed. Only the main shares of the kinetic energy are given.", "The values leave out spin–orbit coupling.", "The remaining notes are on the crystal's structure and ground state.", "The gap in r²SCAN+rVV10 is typically 20 to 30% too narrow, by our tests."], "caution": "Some of these results are doubtful; see the notes after them.", "structure": {"cell": {"a": 9.093, "b": 3.841, "c": 13.016}, "sites": [["Ga", "4c", 0.0933, 0.25, 0.0738], ["Sb", "4c", 0.0237, 0.25, 0.6284], ["S", "4c", 0.0529, 0.25, 0.8974], ["S", "4c", 0.148, 0.25, 0.462], ["S", "4c", 0.277, 0.25, 0.1863]], "relaxed_in": "r²SCAN+rVV10", "starting_structure": "a guess, made by putting other elements into another crystal's structure, and relaxing or resizing it with learned potentials"}, "values": {"infrared_active_lines": 22, "strongest_line_cm-1": 113, "its_intensity_km_per_mol": 943, "total_intensity_km_per_mol": 2393, "highest_polar_longitudinal_frequency_cm-1": 411, "lines": [{"frequency_cm-1": 17, "symmetry": "B1u (∥ c)", "relative_intensity": 0, "raman_active": false, "kinetic_energy": "Sb 45%, S 35%, Ga 20%"}, {"frequency_cm-1": 23, "symmetry": "Au", "relative_intensity": null, "raman_active": false, "kinetic_energy": "Sb 61%, S 24%"}, {"frequency_cm-1": 34, "symmetry": "B3u (∥ a)", "relative_intensity": 0, "raman_active": false, "kinetic_energy": "Sb 64%, S 27%"}, {"frequency_cm-1": 48, "symmetry": "B1g", "relative_intensity": null, "raman_active": true, "kinetic_energy": "Sb 98%"}, {"frequency_cm-1": 48, "symmetry": "B2u (∥ b)", "relative_intensity": 17, "raman_active": false, "kinetic_energy": "Sb 50%, Ga 36%"}, {"frequency_cm-1": 49, "symmetry": "B3g", "relative_intensity": null, "raman_active": true, "kinetic_energy": "Sb 98%"}, {"frequency_cm-1": 52, "symmetry": "Au", "relative_intensity": null, "raman_active": false, "kinetic_energy": "Ga 52%, Sb 30%, S 19%"}, {"frequency_cm-1": 58, "symmetry": "B1u (∥ c)", "relative_intensity": 0, "raman_active": false, "kinetic_energy": "Ga 44%, S 29%, Sb 27%"}, {"frequency_cm-1": 60, "symmetry": "Ag", "relative_intensity": null, "raman_active": true, "kinetic_energy": "Ga 49%, S 28%, Sb 23%"}, {"frequency_cm-1": 62, "symmetry": "B2g", "relative_intensity": null, "raman_active": true, "kinetic_energy": "Ga 44%, Sb 28%, S 27%"}, {"frequency_cm-1": 63, "symmetry": "B3u (∥ a)", "relative_intensity": 0, "raman_active": false, "kinetic_energy": "Ga 58%, S 36%"}, {"frequency_cm-1": 85, "symmetry": "Ag", "relative_intensity": null, "raman_active": true, "kinetic_energy": "Sb 64%, Ga 25%"}, {"frequency_cm-1": 90, "symmetry": "B2g", "relative_intensity": null, "raman_active": true, "kinetic_energy": "Sb 54%, Ga 33%"}, {"frequency_cm-1": 111, "symmetry": "B3u (∥ a)", "relative_intensity": 2, "raman_active": false, "kinetic_energy": "S 38%, Ga 35%, Sb 28%"}, {"frequency_cm-1": 111, "symmetry": "B1g", "relative_intensity": null, "raman_active": true, "kinetic_energy": "Ga 85%"}, {"frequency_cm-1": 111, "symmetry": "B3g", "relative_intensity": null, "raman_active": true, "kinetic_energy": "Ga 86%"}, {"frequency_cm-1": 113, "symmetry": "B2u (∥ b)", "relative_intensity": 100, "raman_active": false, "kinetic_energy": "S 76%, Ga 17%"}, {"frequency_cm-1": 115, "symmetry": "B1u (∥ c)", "relative_intensity": 1, "raman_active": false, "kinetic_energy": "S 38%, Ga 37%, Sb 25%"}, {"frequency_cm-1": 119, "symmetry": "Au", "relative_intensity": null, "raman_active": false, "kinetic_energy": "S 79%"}, {"frequency_cm-1": 137, "symmetry": "Ag", "relative_intensity": null, "raman_active": true, "kinetic_energy": "Sb 71%, S 25%"}, {"frequency_cm-1": 140, "symmetry": "B2g", "relative_intensity": null, "raman_active": true, "kinetic_energy": "Sb 82%, S 17%"}, {"frequency_cm-1": 151, "symmetry": "Ag", "relative_intensity": null, "raman_active": true, "kinetic_energy": "Ga 45%, S 43%"}, {"frequency_cm-1": 155, "symmetry": "B2g", "relative_intensity": null, "raman_active": true, "kinetic_energy": "S 52%, Ga 44%"}, {"frequency_cm-1": 181, "symmetry": "B1g", "relative_intensity": null, "raman_active": true, "kinetic_energy": "S 95%"}, {"frequency_cm-1": 183, "symmetry": "B3g", "relative_intensity": null, "raman_active": true, "kinetic_energy": "S 96%"}, {"frequency_cm-1": 190, "symmetry": "B3u (∥ a)", "relative_intensity": 35, "raman_active": false, "kinetic_energy": "S 71%, Sb 29%"}, {"frequency_cm-1": 193, "symmetry": "B1u (∥ c)", "relative_intensity": 6, "raman_active": false, "kinetic_energy": "S 71%, Sb 29%"}, {"frequency_cm-1": 209, "symmetry": "Au", "relative_intensity": null, "raman_active": false, "kinetic_energy": "S 100%"}, {"frequency_cm-1": 210, "symmetry": "B2u (∥ b)", "relative_intensity": 0, "raman_active": false, "kinetic_energy": "S 100%"}, {"frequency_cm-1": 219, "symmetry": "B3g", "relative_intensity": null, "raman_active": true, "kinetic_energy": "S 100%"}, {"frequency_cm-1": 220, "symmetry": "B1g", "relative_intensity": null, "raman_active": true, "kinetic_energy": "S 100%"}, {"frequency_cm-1": 221, "symmetry": "Ag", "relative_intensity": null, "raman_active": true, "kinetic_energy": "S 78%"}, {"frequency_cm-1": 222, "symmetry": "B2g", "relative_intensity": null, "raman_active": true, "kinetic_energy": "S 82%"}, {"frequency_cm-1": 230, "symmetry": "Ag", "relative_intensity": null, "raman_active": true, "kinetic_energy": "S 84%"}, {"frequency_cm-1": 234, "symmetry": "B2g", "relative_intensity": null, "raman_active": true, "kinetic_energy": "S 78%"}, {"frequency_cm-1": 237, "symmetry": "B3u (∥ a)", "relative_intensity": 7, "raman_active": false, "kinetic_energy": "S 93%"}, {"frequency_cm-1": 239, "symmetry": "B1u (∥ c)", "relative_intensity": 0, "raman_active": false, "kinetic_energy": "S 92%"}, {"frequency_cm-1": 264, "symmetry": "Au", "relative_intensity": null, "raman_active": false, "kinetic_energy": "S 77%, Ga 22%", "motion": "stretches Ga–S"}, {"frequency_cm-1": 265, "symmetry": "B2u (∥ b)", "relative_intensity": 24, "raman_active": false, "kinetic_energy": "S 77%, Ga 23%", "motion": "stretches Ga–S"}, {"frequency_cm-1": 269, "symmetry": "Ag", "relative_intensity": null, "raman_active": true, "kinetic_energy": "S 76%, Ga 22%", "motion": "stretches Ga–S"}, {"frequency_cm-1": 272, "symmetry": "B2g", "relative_intensity": null, "raman_active": true, "kinetic_energy": "S 79%, Ga 18%", "motion": "stretches Ga–S"}, {"frequency_cm-1": 291, "symmetry": "B1u (∥ c)", "relative_intensity": 9, "raman_active": false, "kinetic_energy": "S 83%"}, {"frequency_cm-1": 295, "symmetry": "B3u (∥ a)", "relative_intensity": 0, "raman_active": false, "kinetic_energy": "S 79%, Ga 15%"}, {"frequency_cm-1": 303, "symmetry": "B1g", "relative_intensity": null, "raman_active": true, "kinetic_energy": "S 89%", "motion": "stretches Ga–S"}, {"frequency_cm-1": 303, "symmetry": "B3g", "relative_intensity": null, "raman_active": true, "kinetic_energy": "S 89%", "motion": "stretches Ga–S"}, {"frequency_cm-1": 325, "symmetry": "B3u (∥ a)", "relative_intensity": 1, "raman_active": false, "kinetic_energy": "S 74%, Ga 19%", "motion": "stretches Ga–S"}, {"frequency_cm-1": 327, "symmetry": "B2g", "relative_intensity": null, "raman_active": true, "kinetic_energy": "S 98%", "motion": "stretches Ga–S"}, {"frequency_cm-1": 329, "symmetry": "Ag", "relative_intensity": null, "raman_active": true, "kinetic_energy": "S 99%", "motion": "stretches Ga–S"}, {"frequency_cm-1": 334, "symmetry": "B1u (∥ c)", "relative_intensity": 9, "raman_active": false, "kinetic_energy": "S 71%, Ga 28%", "motion": "stretches Ga–S"}, {"frequency_cm-1": 338, "symmetry": "B1u (∥ c)", "relative_intensity": 1, "raman_active": false, "kinetic_energy": "S 76%"}, {"frequency_cm-1": 342, "symmetry": "B3u (∥ a)", "relative_intensity": 14, "raman_active": false, "kinetic_energy": "S 81%"}, {"frequency_cm-1": 343, "symmetry": "Ag", "relative_intensity": null, "raman_active": true, "kinetic_energy": "S 89%"}, {"frequency_cm-1": 345, "symmetry": "B2g", "relative_intensity": null, "raman_active": true, "kinetic_energy": "S 90%"}, {"frequency_cm-1": 383, "symmetry": "B1u (∥ c)", "relative_intensity": 8, "raman_active": false, "kinetic_energy": "S 72%, Ga 24%", "motion": "stretches Ga–S"}, {"frequency_cm-1": 393, "symmetry": "B3u (∥ a)", "relative_intensity": 16, "raman_active": false, "kinetic_energy": "S 68%, Ga 26%", "motion": "stretches Ga–S"}, {"frequency_cm-1": 397, "symmetry": "Ag", "relative_intensity": null, "raman_active": true, "kinetic_energy": "S 65%, Ga 35%", "motion": "stretches Ga–S"}, {"frequency_cm-1": 405, "symmetry": "B2g", "relative_intensity": null, "raman_active": true, "kinetic_energy": "S 65%, Ga 35%", "motion": "stretches Ga–S"}]}, "ground_state": {"method": "r²SCAN+rVV10", "program": "dft", "energy_above_hull_meV_per_atom": 33, "magnetic_order": "none"}, "notes_on_the_results": {"notes": ["The Born charges, as means over directions and each element's atoms, are 2.76 for Ga, 3.92 for Sb and −2.23 for S. A line's dipole needn't follow from the mean Born charges, since their principal values run from 1.44 to 3.60 for Ga, from 1.92 to 6.12 for Sb and from −3.34 to −1.08 for S.", "The lowest vibration at Γ, at 17 cm⁻¹, is too near zero to tell whether the crystal would distort."]}, "run_times": {"this_property": ["r²SCAN+rVV10 finite-difference Γ-point phonons with their ground state (20 atoms, 36 k-points): 1.8 min on 16 vCPUs (Intel Xeon).", "r²SCAN DFPT permittivity and Born charges with their ground state (20 atoms, 36 k-points, further k-points of its own for the field's response): 48 s on 16 vCPUs (Intel Xeon).", "Together these used 42 vCPU-minutes."]}}